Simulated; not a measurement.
{"material": "Pnma Sb₂Se₃(101) on Cc Ga₂Se₃(010)", "family": "junctions of semiconductors and insulators", "design": {"substrate": "Ga2Se3", "film": "Sb2Se3", "fit": 1}, "method": "One abrupt interface between two stoichiometric slabs in vacuum, at 0 K, with the film strained to the substrate. Indices are on the axes of each space group's standard setting. Each crystal was relaxed beforehand in r²SCAN+rVV10 in VASP. The learned potential PET-MAD ranked its faces and endings, and with D3 chose the arrangement, and but for magnetic metals and some other magnets set the film's thinning and inner displacements and each slab's far face, which DFT holds as they are. r²SCAN+rVV10 in our DFT code (PAW, 480 eV, dipole correction) relaxed up to 6 Å on each side of the interface, and the same atoms of each slab alone, for up to three pairs of endings. The values are those of the pair with the highest work of separation less the cost of its two cuts, which is the potential's less what the bare slabs gain in DFT. Band edges are those of the unstrained bulk crystals in HSE06, plus any spin–orbit shift from r²SCAN in VASP, lined up by the atoms' potentials in each slab's middle, and followed to the interface along any field there.", "check_against_measurements": {"summary": "The valence offsets were compared with published measurements on 103 pairs, whatever face was measured, and the conduction offsets on 40, many of them derived from measured gaps. They were 0.91 and 0.93 eV off (root mean square). Half of the valence offsets were within 0.38 eV, but 19 missed by over 1 eV, and the worst by 3.9 eV. Sorted afterwards, those with a face that is said to be made neutral by a partly filled plane, or with a warning of a field, did no better than predicting no change, and those with a gap of over 6 eV were about 1.2 eV off. The work and the dipole are unchecked. About a fifth of the library was added after this comparison: most of its magnets, ordered alloys and semimetals, every crystal of over 24 atoms, and those with Pr, Nd or a noble gas.", "properties": {"valence offset": {"bar": "missed, with a mean error in a change of 0.92 eV, against a bar of 0.35 and 1.76 for predicting no change", "least_change_taken_as_resolved": "0.95 eV"}, "conduction offset": {"bar": "missed, with a mean error in a change of 0.70 eV, against a bar of 0.35 and 1.42 for predicting no change", "least_change_taken_as_resolved": "0.95 eV"}}}, "known_limit": "Our DFT code often warns that a k-mesh, which is shifted off Γ, lacks the crystal's symmetry. For 107 bulk crystals with that warning, the HSE06 gaps were within 0.1 eV of VASP's. Its effect on the slabs is untested.", "warnings": ["Nothing tests how far the two crystals would react in time, or whether this interface could be grown. Other faces, endings or oxygen contents can give very different values."], "caution": "Some of these results are doubtful; see the notes after them.", "substrate": {"formula": "Ga2Se3", "space_group": "Cc", "lattice_lengths_A": [6.68, 11.665, 6.658], "face": "(010)", "cells_in_the_ending": 1, "outer_planes_before_relaxing": "GaSe₂, Ga₂Se₂ at 2.0 Å", "on_the_relaxed_bare_face": "each element's outermost atom lies at a depth of 0.0 Å for Se and 0.6 Å for Ga", "hse06_gap_eV": 2.06, "r2scan_rvv10_gap_without_spin_orbit_coupling_eV": 1.6, "spin_orbit_coupling_included": true, "bare_ionisation_energy_eV": 5.8, "bare_electron_affinity_eV": 3.75}, "film": {"formula": "Sb2Se3", "space_group": "Pnma", "lattice_lengths_A": [11.993, 3.991, 11.636], "face": "(101)", "cells_in_the_ending": 1, "outer_planes_before_relaxing": "Se, Se at 1.4 Å, Sb at 1.8 Å, SbSe at 2.2 Å", "on_the_relaxed_bare_face": "each element's outermost atom lies at a depth of 0.0 Å for Se and 1.7 Å for Sb", "note": "The lattice lengths are the unstrained crystal's, and the bare levels the strained film's.", "hse06_gap_eV": 1.34, "r2scan_rvv10_gap_without_spin_orbit_coupling_eV": 1.12, "spin_orbit_coupling_included": true, "bare_ionisation_energy_eV": 5.81, "bare_electron_affinity_eV": 4.47}, "fit": "2 cells of Sb₂Se₃(101) on 3 of Ga₂Se₃(010), with [010] along [101], in 126.4 Å² and 240 atoms; the film is strained by −2.5% and −2.8% in the plane and +2.2% along its normal", "values": {"valence_offset_eV": -0.57, "conduction_offset_eV": -1.29, "work_of_separation_J_per_m2": 0.29, "shortest_distance_across_A": 2.56, "interface_dipole_eV": -0.56, "alignment": "staggered (type II), with the lower conduction edge in Sb₂Se₃ and the higher valence edge in Ga₂Se₃"}, "standard_errors": {}, "definitions": {"valence_offset_eV": "The film's valence edge less the substrate's.", "conduction_offset_eV": "The film's conduction edge less the substrate's.", "work_of_separation_J_per_m2": "The energy to part the interface into two relaxed slabs, with the film still strained.", "shortest_distance_across_A": "The shortest distance between an atom of the substrate and one of the film.", "interface_dipole_eV": "How far joining raises the film's levels against the substrate's, from where a common vacuum level puts them."}, "search": ["the learned potential PET-MAD, with D3's dispersion, relaxed 32 placings, and has a work of separation of 0.29 J/m² for this one", "Ga₂Se₃ ends, before relaxing and in one cell of its face, in GaSe₂, Ga₂Se₂ at 2.0 Å", "Sb₂Se₃ ends, before relaxing and in one cell of its face, in Se, Se at 1.4 Å, Sb at 1.8 Å, SbSe at 2.2 Å"], "other_endings": [], "bonding": "shortest distance across 2.56 Å (Se–Ga, the film's atom first); contacts within 1.17 times their covalent radii and 0.7 Å of both atoms' shortest: Se–Ga 1.6 per nm² at 2.56–2.65 Å", "structure": {"cell_A": [[4.516, 6.327, 0.0], [-15.457, 6.327, 0.0], [0.0, 0.0, 64.0]], "symbols": "Se Se Ga Se Ga Ga Se Ga Se Se Se Se Ga Se Ga Ga Se Ga Se Se Se Se Ga Se Ga Ga Se Ga Se Se Se Se Ga Se Ga Ga Se Ga Se Se Se Se Ga Se Ga Ga Se Ga Se Se Se Se Ga Se Ga Ga Se Ga Se Se Se Se Ga Se Ga Ga Se Ga Se Se Se Se Ga Se Ga Ga Se Ga Se Se Se Se Ga Se Ga Ga Se Ga Se Se Se Se Ga Se Ga Ga Se Ga Se Se Se Se Ga Se Ga Ga Se Ga Se Se Se Se Ga Se Ga Ga Se Ga Se Se Se Se Sb Se Sb Sb Se Sb Se Se Se Se Sb Se Sb Sb Se Sb Se Se Se Se Sb Se Sb Sb Se Sb Se Se Se Se Sb Se Sb Sb Se Sb Se Se Se Se Sb Se Sb Sb Se Sb Se Se Se Se Sb Se Sb Sb Se Sb Se Se Se Se Sb Se Sb Sb Se Sb Se Se Se Se Sb Se Sb Sb Se Sb Se Se Se Se Sb Se Sb Sb Se Sb Se Se Se Se Sb Se Sb Sb Se Sb Se Se Se Se Sb Se Sb Sb Se Sb Se Se Se Se Sb Se Sb Sb Se Sb Se Se", "substrate_atoms": 120, "positions_from_the_learned_potential_A": [[-11.12, 5.34, 7.09], [-8.68, 8.62, 7.24], [-2.51, 6.4, 7.7], [-5.51, 8.56, 9.07], [-3.2, 9.31, 9.18], [-12.03, 6.08, 9.16], [-9.88, 11.74, 9.36], [-6.53, 9.49, 11.1], [-10.97, 5.49, 11.17], [-8.76, 8.44, 11.19], [-5.43, 8.44, 13.03], [-9.75, 11.82, 13.05], [-3.22, 9.49, 13.1], [-11.11, 5.43, 14.92], [-8.76, 6.13, 14.99], [-6.5, 9.3, 15.06], [-8.85, 8.59, 15.14], [-5.48, 6.33, 16.96], [-5.35, 8.66, 17.0], [-9.83, 11.6, 17.02], [-11.02, 5.27, 18.87], [-8.68, 8.66, 18.89], [-2.15, 6.33, 18.93], [-5.52, 8.59, 20.75], [-3.18, 9.3, 20.82], [-12.09, 6.13, 20.9], [-9.92, 11.75, 20.97], [-6.55, 9.49, 22.79], [-10.94, 5.5, 22.83], [-8.76, 8.44, 22.85], [-5.47, 8.46, 24.71], [-9.72, 11.78, 24.67], [-3.23, 9.49, 24.8], [-11.13, 5.46, 26.82], [-8.7, 6.07, 26.78], [-6.59, 9.35, 26.71], [-8.88, 8.56, 26.83], [-5.58, 6.35, 28.58], [-5.36, 8.68, 28.57], [-10.12, 11.61, 28.73], [2.2, 5.34, 7.09], [0.12, 2.29, 7.24], [-9.17, 6.4, 7.7], [-12.17, 8.56, 9.07], [-9.86, 9.31, 9.18], [1.28, 6.08, 9.16], [-1.08, 5.41, 9.36], [-13.19, 9.49, 11.1], [2.35, 5.49, 11.17], [0.04, 2.11, 11.19], [-12.09, 8.44, 13.03], [-0.95, 5.5, 13.05], [-9.88, 9.49, 13.1], [2.21, 5.43, 14.92], [-10.9, 12.46, 14.99], [-13.16, 9.3, 15.06], [-0.05, 2.26, 15.14], [-12.14, 6.33, 16.96], [-12.01, 8.66, 17.0], [-1.03, 5.27, 17.02], [2.29, 5.27, 18.87], [0.12, 2.33, 18.89], [-8.81, 6.33, 18.93], [-12.18, 8.59, 20.75], [-9.83, 9.3, 20.82], [1.22, 6.13, 20.9], [-1.12, 5.43, 20.97], [2.25, 3.17, 22.79], [2.38, 5.5, 22.83], [0.04, 2.11, 22.85], [-12.09, 8.39, 24.69], [-0.99, 5.49, 24.68], [-9.87, 9.46, 24.8], [2.27, 5.31, 26.41], [-10.86, 12.4, 26.62], [-13.2, 9.2, 26.73], [-0.06, 2.21, 26.78], [-12.48, 6.2, 28.78], [-12.12, 8.56, 28.74], [-1.01, 5.34, 28.73], [-4.46, 5.34, 7.09], [-2.03, 8.62, 7.24], [4.15, 6.4, 7.7], [-3.37, 2.24, 9.07], [-1.06, 2.98, 9.18], [-5.38, 6.08, 9.16], [-7.74, 5.41, 9.36], [-4.39, 3.16, 11.1], [-4.31, 5.49, 11.17], [-2.1, 8.44, 11.19], [-3.29, 2.11, 13.03], [-7.61, 5.5, 13.05], [-1.08, 3.17, 13.1], [-4.45, 5.43, 14.92], [-2.1, 6.13, 14.99], [-4.36, 2.97, 15.06], [-2.19, 8.59, 15.14], [1.18, 6.33, 16.96], [-3.21, 2.33, 17.0], [-7.69, 5.27, 17.02], [-4.36, 5.27, 18.87], [-2.02, 8.66, 18.89], [4.51, 6.33, 18.93], [-3.38, 2.26, 20.75], [-1.03, 2.97, 20.82], [-5.43, 6.13, 20.9], [-7.78, 5.43, 20.97], [-4.41, 3.17, 22.79], [-4.28, 5.5, 22.83], [-2.11, 8.44, 22.85], [-3.29, 2.12, 24.69], [-7.75, 5.49, 24.7], [-1.07, 3.17, 24.77], [-4.42, 5.46, 26.57], [-2.06, 6.07, 26.69], [-4.38, 3.04, 26.69], [-2.16, 8.56, 26.81], [0.92, 6.39, 28.04], [-3.1, 2.27, 28.54], [-7.67, 5.26, 28.74], [-9.27, 7.69, 56.91], [-7.86, 4.29, 55.61], [-9.99, 5.81, 55.22], [-5.09, 2.27, 55.31], [-2.58, 2.87, 54.74], [-6.1, 5.42, 53.75], [2.74, 6.23, 53.69], [-14.37, 6.58, 53.07], [-8.04, 6.8, 52.75], [-9.52, 10.27, 52.27], [-3.0, 3.17, 52.15], [-6.7, 3.46, 51.52], [1.9, 6.84, 51.33], [0.25, 0.84, 50.68], [-8.7, 4.88, 50.66], [-10.0, 10.61, 49.65], [-9.66, 7.99, 49.43], [-4.89, 4.56, 49.12], [-7.04, 6.1, 48.77], [-2.37, 2.73, 48.56], [-5.98, 2.95, 47.29], [3.21, 5.91, 47.08], [1.06, 7.45, 46.73], [-9.63, 10.35, 46.43], [-9.29, 7.72, 46.21], [0.36, 0.81, 45.19], [-8.6, 4.84, 45.17], [-5.73, 5.18, 44.56], [-1.64, 2.21, 44.31], [-5.39, 2.54, 43.75], [-9.75, 8.03, 43.57], [-11.25, 11.52, 43.0], [-9.42, 5.4, 42.76], [-6.55, 5.73, 42.15], [2.21, 6.6, 42.12], [-5.85, 2.85, 41.12], [-3.26, 3.38, 40.9], [-13.95, 6.28, 40.59], [-0.64, 1.5, 40.23], [-9.17, 7.62, 40.03], [-10.52, 11.0, 38.75], [-8.11, 4.47, 38.55], [-10.26, 6.01, 38.19], [-5.49, 2.59, 37.89], [-2.89, 3.12, 37.67], [-6.44, 5.7, 36.66], [2.61, 6.54, 36.39], [-14.51, 6.93, 35.57], [-8.48, 7.07, 35.81], [-9.63, 10.7, 34.59], [-3.19, 3.52, 35.0], [-7.21, 3.71, 34.51], [1.63, 7.26, 34.12], [-0.08, 1.34, 33.3], [-9.19, 5.15, 33.63], [-10.18, 11.13, 32.0], [-9.9, 8.57, 31.56], [-5.38, 4.65, 32.29], [-7.42, 6.31, 31.83], [-5.94, 2.7, 30.66], [-7.01, 10.85, 56.91], [-5.6, 7.45, 55.61], [-7.73, 8.98, 55.22], [-2.83, 5.43, 55.31], [-0.32, 6.03, 54.74], [-3.85, 8.59, 53.75], [0.48, 3.06, 53.69], [-12.11, 9.75, 53.07], [-5.78, 9.97, 52.75], [-11.78, 7.11, 52.27], [-0.75, 6.34, 52.15], [-4.44, 6.62, 51.52], [-0.36, 3.68, 51.33], [2.51, 4.01, 50.68], [-6.44, 8.04, 50.66], [-12.25, 7.45, 49.65], [-7.4, 11.15, 49.43], [-2.63, 7.72, 49.12], [-4.78, 9.26, 48.77], [-0.11, 5.89, 48.56], [-3.72, 6.11, 47.29], [0.95, 2.74, 47.08], [-1.2, 4.28, 46.73], [-11.89, 7.19, 46.43], [-7.04, 10.89, 46.21], [2.62, 3.97, 45.19], [-6.34, 8.0, 45.17], [-3.47, 8.35, 44.56], [0.62, 5.37, 44.31], [-3.13, 5.7, 43.75], [-7.5, 11.19, 43.57], [-13.51, 8.36, 43.0], [-7.16, 8.56, 42.76], [-4.29, 8.89, 42.15], [-0.04, 3.44, 42.12], [-3.6, 6.01, 41.12], [-1.0, 6.55, 40.9], [-11.69, 9.45, 40.59], [1.62, 4.66, 40.23], [-6.91, 10.78, 40.03], [-12.78, 7.84, 38.75], [-5.85, 7.63, 38.55], [-8.0, 9.17, 38.19], [-3.23, 5.75, 37.89], [-0.64, 6.29, 37.67], [-4.18, 8.86, 36.66], [0.39, 3.41, 36.38], [-12.29, 10.13, 35.59], [-6.21, 10.26, 35.84], [-11.96, 7.47, 34.61], [-0.97, 6.7, 35.02], [-4.95, 6.95, 34.61], [-0.64, 4.09, 34.11], [2.28, 4.48, 33.26], [-6.94, 8.31, 33.66], [-12.44, 8.07, 32.05], [-12.07, 5.49, 31.23], [-3.14, 7.88, 32.2], [-5.18, 9.48, 31.76], [-3.92, 5.86, 30.42]], "relaxed_positions_A": [[-11.12, 5.34, 7.09], [-8.68, 8.62, 7.24], [-2.51, 6.4, 7.7], [-5.51, 8.56, 9.07], [-3.2, 9.31, 9.18], [-12.03, 6.08, 9.16], [-9.88, 11.74, 9.36], [-6.53, 9.49, 11.1], [-10.97, 5.49, 11.17], [-8.76, 8.44, 11.19], [-5.43, 8.44, 13.03], [-9.75, 11.82, 13.05], [-3.22, 9.49, 13.1], [-11.11, 5.43, 14.92], [-8.76, 6.13, 14.99], [-6.5, 9.3, 15.06], [-8.85, 8.59, 15.14], [-5.48, 6.33, 16.96], [-5.35, 8.66, 17.0], [-9.83, 11.6, 17.02], [-11.02, 5.27, 18.87], [-8.68, 8.66, 18.89], [-2.15, 6.33, 18.93], [-5.52, 8.59, 20.75], [-3.18, 9.3, 20.82], [-12.09, 6.13, 20.9], [-9.92, 11.75, 20.97], [-6.55, 9.49, 22.79], [-10.94, 5.5, 22.83], [-8.76, 8.44, 22.85], [-5.46, 8.45, 24.71], [-9.71, 11.79, 24.69], [-3.22, 9.5, 24.78], [-11.11, 5.46, 26.79], [-8.68, 6.08, 26.76], [-6.58, 9.35, 26.69], [-8.87, 8.56, 26.83], [-5.6, 6.37, 28.54], [-5.37, 8.7, 28.58], [-10.09, 11.56, 28.71], [2.2, 5.34, 7.09], [0.12, 2.29, 7.24], [-9.17, 6.4, 7.7], [-12.17, 8.56, 9.07], [-9.86, 9.31, 9.18], [1.28, 6.08, 9.16], [-1.08, 5.41, 9.36], [-13.19, 9.49, 11.1], [2.35, 5.49, 11.17], [0.04, 2.11, 11.19], [-12.09, 8.44, 13.03], [-0.95, 5.5, 13.05], [-9.88, 9.49, 13.1], [2.21, 5.43, 14.92], [-10.9, 12.46, 14.99], [-13.16, 9.3, 15.06], [-0.05, 2.26, 15.14], [-12.14, 6.33, 16.96], [-12.01, 8.66, 17.0], [-1.03, 5.27, 17.02], [2.29, 5.27, 18.87], [0.12, 2.33, 18.89], [-8.81, 6.33, 18.93], [-12.18, 8.59, 20.75], [-9.83, 9.3, 20.82], [1.22, 6.13, 20.9], [-1.12, 5.43, 20.97], [2.25, 3.17, 22.79], [2.38, 5.5, 22.83], [0.04, 2.11, 22.85], [-12.09, 8.4, 24.7], [-0.96, 5.5, 24.7], [-9.87, 9.47, 24.79], [2.27, 5.32, 26.44], [-10.87, 12.41, 26.62], [-13.2, 9.2, 26.73], [-0.07, 2.21, 26.8], [-12.45, 6.19, 28.71], [-12.1, 8.55, 28.74], [-1.0, 5.36, 28.76], [-4.46, 5.34, 7.09], [-2.03, 8.62, 7.24], [4.15, 6.4, 7.7], [-3.37, 2.24, 9.07], [-1.06, 2.98, 9.18], [-5.38, 6.08, 9.16], [-7.74, 5.41, 9.36], [-4.39, 3.16, 11.1], [-4.31, 5.49, 11.17], [-2.1, 8.44, 11.19], [-3.29, 2.11, 13.03], [-7.61, 5.5, 13.05], [-1.08, 3.17, 13.1], [-4.45, 5.43, 14.92], [-2.1, 6.13, 14.99], [-4.36, 2.97, 15.06], [-2.19, 8.59, 15.14], [1.18, 6.33, 16.96], [-3.21, 2.33, 17.0], [-7.69, 5.27, 17.02], [-4.36, 5.27, 18.87], [-2.02, 8.66, 18.89], [4.51, 6.33, 18.93], [-3.38, 2.26, 20.75], [-1.03, 2.97, 20.82], [-5.43, 6.13, 20.9], [-7.78, 5.43, 20.97], [-4.41, 3.17, 22.79], [-4.28, 5.5, 22.83], [-2.11, 8.44, 22.85], [-3.29, 2.12, 24.7], [-7.7, 5.5, 24.7], [-1.07, 3.17, 24.76], [-4.4, 5.46, 26.57], [-2.04, 6.08, 26.7], [-4.38, 3.05, 26.69], [-2.16, 8.57, 26.81], [0.92, 6.41, 28.07], [-3.08, 2.3, 28.55], [-7.68, 5.26, 28.73], [-9.3, 7.73, 56.94], [-7.88, 4.33, 55.64], [-10.02, 5.85, 55.24], [-5.12, 2.31, 55.33], [-2.61, 2.91, 54.77], [-6.13, 5.46, 53.77], [2.71, 6.27, 53.72], [-14.4, 6.62, 53.09], [-8.06, 6.84, 52.77], [-9.55, 10.31, 52.3], [-3.03, 3.21, 52.18], [-6.73, 3.5, 51.54], [1.87, 6.88, 51.36], [0.22, 0.88, 50.71], [-8.73, 4.91, 50.68], [-10.02, 10.65, 49.68], [-9.69, 8.02, 49.46], [-4.92, 4.6, 49.15], [-7.06, 6.14, 48.79], [-2.39, 2.77, 48.59], [-6.01, 2.99, 47.31], [3.18, 5.95, 47.11], [1.03, 7.49, 46.75], [-9.66, 10.39, 46.45], [-9.32, 7.76, 46.23], [0.33, 0.84, 45.22], [-8.63, 4.87, 45.2], [-5.75, 5.22, 44.59], [-1.67, 2.24, 44.34], [-5.42, 2.57, 43.78], [-9.78, 8.07, 43.6], [-11.28, 11.56, 43.02], [-9.44, 5.44, 42.78], [-6.58, 5.77, 42.17], [2.19, 6.64, 42.15], [-5.88, 2.89, 41.14], [-3.29, 3.42, 40.92], [-13.97, 6.32, 40.61], [-0.66, 1.54, 40.26], [-9.19, 7.66, 40.05], [-10.55, 11.04, 38.78], [-8.14, 4.51, 38.58], [-10.29, 6.05, 38.22], [-5.52, 2.62, 37.92], [-2.92, 3.16, 37.7], [-6.47, 5.73, 36.69], [2.58, 6.57, 36.4], [-14.51, 6.93, 35.55], [-8.5, 7.09, 35.82], [-9.66, 10.72, 34.53], [-3.23, 3.55, 35.05], [-7.2, 3.73, 34.53], [1.58, 7.3, 34.15], [-0.11, 1.36, 33.31], [-9.17, 5.13, 33.61], [-10.14, 11.14, 31.91], [-9.88, 8.56, 31.56], [-5.35, 4.65, 32.29], [-7.38, 6.29, 31.83], [-5.91, 2.7, 30.65], [-7.04, 10.89, 56.94], [-5.63, 7.49, 55.64], [-7.76, 9.02, 55.24], [-2.86, 5.47, 55.33], [-0.35, 6.07, 54.77], [-3.87, 8.63, 53.77], [0.46, 3.1, 53.72], [-12.14, 9.78, 53.09], [-5.81, 10.0, 52.77], [-11.81, 7.15, 52.3], [-0.77, 6.37, 52.18], [-4.47, 6.66, 51.54], [-0.39, 3.72, 51.36], [2.48, 4.04, 50.71], [-6.47, 8.08, 50.68], [-12.28, 7.49, 49.68], [-7.43, 11.19, 49.46], [-2.66, 7.76, 49.15], [-4.81, 9.3, 48.79], [-0.14, 5.93, 48.59], [-3.75, 6.15, 47.31], [0.92, 2.78, 47.11], [-1.23, 4.32, 46.75], [-11.92, 7.23, 46.45], [-7.06, 10.93, 46.23], [2.59, 4.01, 45.22], [-6.37, 8.04, 45.2], [-3.5, 8.38, 44.59], [0.59, 5.41, 44.34], [-3.16, 5.74, 43.78], [-7.52, 11.23, 43.6], [-13.53, 8.4, 43.02], [-7.19, 8.6, 42.78], [-4.32, 8.93, 42.17], [-0.07, 3.48, 42.15], [-3.62, 6.05, 41.14], [-1.03, 6.59, 40.92], [-11.72, 9.48, 40.61], [1.59, 4.7, 40.26], [-6.94, 10.82, 40.05], [-12.81, 7.87, 38.78], [-5.88, 7.67, 38.58], [-8.03, 9.21, 38.22], [-3.26, 5.79, 37.92], [-0.66, 6.32, 37.7], [-4.21, 8.9, 36.69], [0.38, 3.42, 36.38], [-12.3, 10.16, 35.56], [-6.23, 10.28, 35.86], [-11.97, 7.5, 34.58], [-1.0, 6.72, 35.06], [-4.95, 6.97, 34.64], [-0.63, 4.1, 34.12], [2.21, 4.51, 33.25], [-6.94, 8.31, 33.66], [-12.43, 8.08, 32.01], [-12.07, 5.48, 31.24], [-3.11, 7.85, 32.18], [-5.15, 9.45, 31.78], [-3.92, 5.88, 30.4]], "largest_force_eV_per_A": 0.038}, "notes_on_the_results": {"warnings": ["The joined cell has rearranged, moving an atom of Se in Sb₂Se₃ by 1.2 Å, and another search could end elsewhere."]}, "run_times": ["structure search with the learned potential PET-MAD and D3 (240 atoms): 491 s on 16 vCPUs (AMD EPYC).", "r²SCAN+rVV10 potentials and edges of a bulk crystal in our DFT code, 2 runs (10 to 20 atoms): 27 to 39 s each on 16 vCPUs (AMD EPYC).", "HSE06 band edges of a bulk crystal in our DFT code, 2 runs (10 to 20 atoms): 19 to 43 s each on 16 vCPUs (AMD EPYC).", "r²SCAN+rVV10 relaxation of a slab in our DFT code, 3 runs (120 to 240 atoms): 110 to 2,133 s each on 16 vCPUs (AMD EPYC, Intel Xeon).", "r²SCAN+rVV10 single point of a slab in our DFT code (240 atoms): 798 s on 60 vCPUs (Intel Xeon).", "r²SCAN+rVV10 single point of a slab in our DFT code, 2 runs (120 atoms): 228 to 377 s each on 16 vCPUs (Intel Xeon)."]}